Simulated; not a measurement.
{"material": "Fm-3m Co₂FeGa(111) on P-3m1 SrMg₂Sb₂(0001)", "family": "metals on semiconductors and insulators", "design": {"substrate": "SrMg2Sb2", "film": "Co2FeGa", "fit": 1}, "method": "One abrupt interface between two stoichiometric slabs in vacuum, at 0 K, with the film strained to the substrate. Indices are on the axes of each space group's standard setting. Each crystal was relaxed beforehand in r²SCAN+rVV10 in VASP. The learned potential PET-MAD ranked its faces and endings, and with D3 chose the arrangement, and but for magnetic metals and some other magnets set the film's thinning and inner displacements and each slab's far face, which DFT holds as they are. r²SCAN+rVV10 in our DFT code (PAW, 480 eV, dipole correction) relaxed up to 6 Å on each side of the interface, and the same atoms of each slab alone, for up to three pairs of endings. The values are those of the pair with the highest work of separation less the cost of its two cuts, which is the potential's less what the bare slabs gain in DFT. Band edges are those of the unstrained bulk crystals in HSE06, plus any spin–orbit shift from r²SCAN in VASP, lined up by the atoms' potentials in each slab's middle, and followed to the interface along any field there.", "check_against_measurements": {"summary": "The barriers were compared with published measurements on 249 pairs, whatever face was measured and with a pair's two barriers related by its measured gap, and were 0.45 eV off for electrons and 0.53 for holes (root mean square), with the largest misses on wide gaps. Their differences between two substrates under one metal beat predicting none, though for electrons only narrowly without the gaps of over 5 eV, but those between two metals on one substrate didn't: they were 0.44 eV off against 0.38, though 70% of those measured at 0.2 eV or more had the right sign. The works were compared with those of 62 pairs, mostly from liquid drops on ceramics or glass and then raised by 28% (the median by which the solid metals' calculated surface energies exceed their liquids' measured surface tensions), and were 0.76 J/m² too high on average, most of all on nitrides, SiC and diamond, and their differences were worse than predicting none (1.04 against 0.54 J/m²). The dipole is unchecked. Where two metals' barriers were calculated to differ by 0.65 eV or more, the measured difference was typically a third of that, so a ranking of metals is the calculation's, and may not hold in real contacts. The 25 electron barriers that were calculated at 0.6 eV or less, with 1.5 eV or more for holes, were 0.5 eV too low on average. About a fifth of the library was added after this comparison: most of its magnets, ordered alloys and semimetals, every crystal of over 24 atoms, and those with Pr, Nd or a noble gas. Eleven electron barriers with those metals, seven of them Cr's, were then 0.77 eV off, or 0.43 without Cr on BN, which was 2.2 eV too low. Three more were stopped unfinished.", "properties": {"electron barrier": {"bar": "missed, with an error in a change of substrate of 0.63 eV, against a bar of 0.40 and 1.31 for predicting no change", "least_change_taken_as_resolved": "0.65 eV"}, "hole barrier": {"bar": "missed, with an error in a change of substrate of 0.80 eV, against a bar of 0.40 and 1.71 for predicting no change", "least_change_taken_as_resolved": "0.8 eV"}}, "failed": {"a barrier's change between two metals on one substrate": "an error of 0.44 eV, against a bar of 0.40 and 0.38 for predicting no change", "work of separation": "an error in a change of 1.04 J/m², against a bar of 0.45 and 0.54 for predicting no change"}}, "known_limit": "Against measurements of liquid metals on crystals with a gap, this method's works of separation did worse than predicting no change. They are those of ideal, clean faces, and can be many times the measured ones, above all on diamond, SiC and nitrides.", "warnings": ["r²SCAN often makes a magnetic metal's moments too large, as it may Co₂FeGa's.", "Nothing tests how far the two crystals would react in time, or whether this interface could be grown. Other faces, endings or oxygen contents can give very different values."], "caution": "Some of these results are doubtful; see the notes after them.", "substrate": {"formula": "SrMg2Sb2", "space_group": "P-3m1", "lattice_lengths_A": [4.714, 4.714, 7.824], "face": "(0001)", "cells_in_the_ending": 1, "outer_planes_before_relaxing": "Mg, Sb at 0.9 Å, Sr at 2.9 Å", "on_the_relaxed_bare_face": "each element's outermost atom lies at a depth of 0.0 Å for Mg, 0.6 Å for Sb and 2.7 Å for Sr", "hse06_gap_eV": 1.29, "r2scan_rvv10_gap_without_spin_orbit_coupling_eV": 1.3, "spin_orbit_coupling_included": true, "bare_ionisation_energy_eV": 4.08, "bare_electron_affinity_eV": 2.79}, "film": {"formula": "Co2FeGa", "space_group": "Fm-3m", "lattice_lengths_A": [5.653, 5.653, 5.653], "face": "(111)", "cells_in_the_ending": 1, "outer_planes_before_relaxing": "Co, Fe at 0.8 Å, Co at 1.6 Å, Ga at 2.4 Å", "on_the_relaxed_bare_face": "each element's outermost atom lies at a depth of 0.0 Å for Co, 0.8 Å for Fe and 2.4 Å for Ga", "note": "The lattice lengths are the unstrained crystal's, and the bare levels the strained film's.", "bare_work_function_eV": 4.24}, "fit": "4 cells of Co₂FeGa(111) on 3 of SrMg₂Sb₂(0001), with [1-10] along [1-100], in 57.7 Å² and 109 atoms; the film is strained by +2.1% and +2.1% in the plane and −2.3% along its normal", "values": {"electron_barrier_eV": 0.44, "hole_barrier_eV": 0.86, "work_of_separation_J_per_m2": 2.26, "shortest_distance_across_A": 2.47, "interface_dipole_eV": 1.01}, "standard_errors": {}, "definitions": {"electron_barrier_eV": "The substrate's conduction edge less the Fermi level.", "hole_barrier_eV": "The Fermi level less the substrate's valence edge.", "work_of_separation_J_per_m2": "The energy to part the interface into two relaxed slabs, with the film still strained.", "shortest_distance_across_A": "The shortest distance between an atom of the substrate and one of the film.", "interface_dipole_eV": "How far joining raises the film's levels against the substrate's, from where a common vacuum level puts them."}, "search": ["the learned potential PET-MAD, with D3's dispersion, relaxed 32 placings of 2 pairs of endings, and has a work of separation of 2.75 J/m² for this one", "SrMg₂Sb₂ ends, before relaxing and in one cell of its face, in Mg, Sb at 0.9 Å, Sr at 2.9 Å", "Co₂FeGa ends, before relaxing and in one cell of its face, in Co, Fe at 0.8 Å, Co at 1.6 Å, Ga at 2.4 Å", "the potential has no spin, and was given Ni in place of Co and Cr in place of Fe", "in the search, magnetic Co₂FeGa kept its bulk's structure throughout"], "other_endings": [], "bonding": "shortest distance across 2.47 Å (Co–Mg, the film's atom first); contacts within 1.17 times their covalent radii and 0.7 Å of both atoms' shortest: Co–Mg 20.8 per nm² at 2.47–2.69 Å, Co–Sb 8.7 per nm² at 2.63–2.83 Å, Fe–Mg 15.6 per nm² at 2.86–3.07 Å, Fe–Sb 1.7 per nm² at 2.94 Å", "magnetism": ["bulk Co₂FeGa is ferromagnetic, with 1.2 µB on Co and 2.9 µB on Fe and 5.1 µB for each formula unit, which came lowest from 10 collinear starts in VASP's r²SCAN before it was relaxed, by 144 meV for each magnetic atom; longer and non-collinear orders weren't tried, and the real crystal's may differ", "in our DFT code's spheres, which differ from VASP's, its magnetic atoms nearest the interface have 3.0 µB on Fe and 1.4 to 1.7 µB on Co, against 3.0 µB on Fe and 1.9 µB on Co at the bare face; inside the slab they have 3.0 µB on Fe and 1.3 to 1.4 µB on Co", "with spins started as in the bulk, the joined cell has 86.9 µB, and its parts 89.1"], "moments_of_the_structures_atoms_bohr_magnetons": [0.0, 0.0, 0.0, 0.0, 0.0, 0.0, 0.0, 0.0, 0.0, -0.0, -0.0, 0.0, 0.01, 0.0, -0.03, 0.0, 0.0, 0.0, 0.0, 0.0, -0.0, 0.0, 0.0, -0.0, -0.0, 0.0, 0.0, 0.01, 0.04, -0.03, -0.0, 0.0, 0.0, -0.0, 0.0, -0.0, 0.0, 0.0, 0.0, -0.0, 0.0, 0.0, 0.01, -0.0, -0.03, -0.09, 1.48, 2.96, 1.41, -0.06, 1.39, 2.97, 1.36, -0.06, 1.38, 2.99, 1.44, -0.05, 1.51, 3.0, 1.41, -0.09, 1.48, 2.95, 1.42, -0.06, 1.39, 2.97, 1.36, -0.06, 1.41, 2.99, 1.44, -0.06, 1.51, 3.01, 1.66, -0.09, 1.47, 2.95, 1.42, -0.06, 1.37, 2.97, 1.33, -0.06, 1.41, 2.97, 1.44, -0.06, 1.56, 2.99, 1.66, -0.09, 1.48, 2.96, 1.42, -0.06, 1.39, 2.97, 1.36, -0.06, 1.41, 2.99, 1.44, -0.06, 1.51, 3.0, 1.66], "structure": {"cell_A": [[0.0, 8.164, 0.0], [-7.07, -4.082, 0.0], [0.0, 0.0, 48.0]], "symbols": "Mg Sb Sr Sb Mg Mg Sb Sr Sb Mg Mg Sb Sr Sb Mg Mg Sb Sr Sb Mg Mg Sb Sr Sb Mg Mg Sb Sr Sb Mg Mg Sb Sr Sb Mg Mg Sb Sr Sb Mg Mg Sb Sr Sb Mg Ga Co Fe Co Ga Co Fe Co Ga Co Fe Co Ga Co Fe Co Ga Co Fe Co Ga Co Fe Co Ga Co Fe Co Ga Co Fe Co Ga Co Fe Co Ga Co Fe Co Ga Co Fe Co Ga Co Fe Co Ga Co Fe Co Ga Co Fe Co Ga Co Fe Co Ga Co Fe Co", "substrate_atoms": 45, "positions_from_the_learned_potential_A": [[-2.36, 1.36, 6.77], [-4.72, 2.72, 7.33], [-4.71, 0.0, 9.43], [-2.36, 1.36, 11.43], [-4.71, 2.72, 12.32], [-2.36, 1.36, 14.33], [-4.71, 2.72, 15.22], [-4.71, 0.0, 17.24], [-2.36, 1.36, 19.25], [-4.71, 2.72, 20.15], [-2.36, 1.36, 22.15], [-4.71, 2.72, 23.05], [-4.8, -0.01, 25.02], [-2.35, 1.36, 26.66], [-3.54, 3.33, 28.26], [-4.72, -2.72, 6.77], [-0.0, 2.72, 7.33], [-7.07, -4.08, 9.43], [-4.71, -2.72, 11.43], [-0.0, 2.72, 12.32], [-4.71, -2.72, 14.33], [-0.0, 2.72, 15.22], [0.0, 0.0, 17.24], [-4.71, -2.72, 19.25], [-0.0, 2.72, 20.15], [-4.71, -2.72, 22.15], [-0.0, 2.72, 23.05], [-7.02, 4.01, 25.01], [-4.71, 5.44, 26.93], [-0.05, 1.41, 28.26], [-0.0, 5.45, 6.77], [-2.36, -1.36, 7.33], [-2.35, 4.08, 9.43], [-7.07, 1.36, 11.43], [-2.36, 6.8, 12.32], [-7.07, 1.36, 14.33], [-2.36, 6.8, 15.22], [-2.36, 4.08, 17.24], [-7.07, 1.36, 19.25], [-2.36, 6.8, 20.15], [-7.07, 1.36, 22.15], [-2.36, 6.8, 23.05], [-2.32, 4.16, 25.01], [-7.06, 1.36, 28.13], [-3.46, -0.65, 28.26], [-2.35, 1.36, 41.23], [-3.53, 3.4, 40.43], [-1.17, 7.49, 39.63], [-2.35, 1.36, 38.84], [-3.53, 3.4, 38.04], [-1.17, 7.49, 37.24], [-2.35, 1.36, 36.45], [-3.53, 3.4, 35.65], [-1.17, 7.49, 34.85], [-2.35, 1.36, 34.06], [-3.53, 3.4, 33.26], [-1.17, 7.49, 32.46], [-2.35, 1.36, 31.66], [-3.53, 3.4, 30.87], [-4.71, 1.36, 30.07], [-2.35, 1.36, 29.27], [-2.35, 5.45, 41.23], [-3.53, -0.68, 40.43], [-1.17, 3.4, 39.63], [-2.35, 5.45, 38.84], [-3.53, -0.68, 38.04], [-1.17, 3.4, 37.24], [-2.35, 5.45, 36.45], [-3.53, -0.68, 35.65], [-1.17, 3.4, 34.85], [-2.35, 5.45, 34.06], [-3.53, -0.68, 33.26], [-1.17, 3.4, 32.46], [-2.35, 5.45, 31.66], [-3.53, -0.68, 30.87], [-4.71, 5.45, 30.07], [-2.35, 5.45, 29.27], [-5.88, -0.68, 41.23], [-7.06, 1.36, 40.43], [-4.71, 5.45, 39.63], [-5.88, -0.68, 38.84], [-7.06, 1.36, 38.04], [-4.71, 5.45, 37.24], [-5.88, -0.68, 36.45], [-7.06, 1.36, 35.65], [-4.71, 5.45, 34.85], [-5.88, -0.68, 34.06], [-7.06, 1.36, 33.26], [-4.71, 5.45, 32.46], [-5.88, -0.68, 31.66], [-7.06, 1.36, 30.87], [-1.17, 3.4, 30.07], [-5.88, -0.68, 29.27], [-5.88, 3.4, 41.23], [-7.06, -2.72, 40.43], [-4.71, 1.36, 39.63], [-5.88, 3.4, 38.84], [-7.06, -2.72, 38.04], [-4.71, 1.36, 37.24], [-5.88, 3.4, 36.45], [-7.06, -2.72, 35.65], [-4.71, 1.36, 34.85], [-5.88, 3.4, 34.06], [-7.06, -2.72, 33.26], [-4.71, 1.36, 32.46], [-5.88, 3.4, 31.66], [-7.06, -2.72, 30.87], [-1.17, 7.49, 30.07], [-5.88, 3.4, 29.27]], "relaxed_positions_A": [[-2.36, 1.36, 6.77], [-4.72, 2.72, 7.33], [-4.71, 0.0, 9.43], [-2.36, 1.36, 11.43], [-4.71, 2.72, 12.32], [-2.36, 1.36, 14.33], [-4.71, 2.72, 15.22], [-4.71, 0.0, 17.24], [-2.36, 1.36, 19.25], [-4.71, 2.72, 20.15], [-2.36, 1.36, 22.15], [-4.71, 2.72, 23.05], [-4.83, -0.0, 25.07], [-2.36, 1.36, 26.62], [-3.54, 3.22, 28.28], [-4.72, -2.72, 6.77], [-0.0, 2.72, 7.33], [-7.07, -4.08, 9.43], [-4.71, -2.72, 11.43], [0.0, 2.72, 12.32], [-4.71, -2.72, 14.33], [0.0, 2.72, 15.22], [0.0, 0.0, 17.24], [-4.71, -2.72, 19.25], [0.0, 2.72, 20.15], [-4.71, -2.72, 22.15], [0.0, 2.72, 23.05], [-7.01, 3.98, 25.07], [-4.71, 5.44, 27.11], [-0.15, 1.46, 28.28], [-0.0, 5.45, 6.77], [-2.36, -1.36, 7.33], [-2.35, 4.08, 9.43], [-7.07, 1.36, 11.43], [-2.36, 6.8, 12.32], [-7.07, 1.36, 14.33], [-2.36, 6.8, 15.22], [-2.36, 4.08, 17.24], [-7.07, 1.36, 19.25], [-2.36, 6.8, 20.15], [-7.07, 1.36, 22.15], [-2.36, 6.8, 23.05], [-2.3, 4.18, 25.07], [-7.07, 1.36, 27.97], [-3.37, -0.6, 28.28], [-2.34, 1.38, 41.32], [-3.52, 3.42, 40.52], [-1.17, 7.5, 39.73], [-2.34, 1.38, 38.93], [-3.52, 3.42, 38.13], [-1.17, 7.5, 37.34], [-2.34, 1.38, 36.54], [-3.52, 3.42, 35.74], [-1.17, 7.5, 34.95], [-2.35, 1.37, 34.12], [-3.53, 3.42, 33.32], [-1.17, 7.48, 32.51], [-2.35, 1.37, 31.75], [-3.54, 3.41, 30.83], [-4.7, 1.37, 30.14], [-2.35, 1.36, 29.4], [-2.34, 5.46, 41.32], [-3.52, -0.66, 40.52], [-1.17, 3.42, 39.73], [-2.34, 5.46, 38.93], [-3.52, -0.66, 38.13], [-1.17, 3.42, 37.34], [-2.34, 5.46, 36.54], [-3.52, -0.66, 35.74], [-1.17, 3.42, 34.95], [-2.35, 5.46, 34.11], [-3.53, -0.68, 33.32], [-1.16, 3.42, 32.51], [-2.35, 5.45, 31.68], [-3.53, -0.69, 30.83], [-4.71, 5.44, 30.05], [-2.29, 5.39, 29.24], [-5.88, -0.66, 41.32], [-7.06, 1.38, 40.52], [-4.7, 5.46, 39.73], [-5.88, -0.66, 38.93], [-7.06, 1.38, 38.13], [-4.7, 5.46, 37.34], [-5.88, -0.66, 36.54], [-7.06, 1.38, 35.74], [-4.7, 5.46, 34.95], [-5.88, -0.67, 34.11], [-7.06, 1.37, 33.3], [-4.71, 5.45, 32.46], [-5.88, -0.67, 31.68], [-7.07, 1.36, 30.8], [-1.17, 3.39, 30.15], [-5.88, -0.6, 29.24], [-5.88, 3.42, 41.32], [-7.06, -2.7, 40.52], [-4.7, 1.38, 39.73], [-5.88, 3.42, 38.93], [-7.06, -2.7, 38.13], [-4.7, 1.38, 37.34], [-5.88, 3.42, 36.54], [-7.06, -2.7, 35.74], [-4.7, 1.38, 34.95], [-5.88, 3.42, 34.11], [-7.05, -2.71, 33.32], [-4.72, 1.37, 32.51], [-5.89, 3.41, 31.68], [-7.06, -2.72, 30.83], [-1.19, 7.49, 30.14], [-5.96, 3.37, 29.24]], "largest_force_eV_per_A": 0.076}, "notes_on_the_results": {"warnings": ["The joined cell has rearranged, moving an atom of Mg in SrMg₂Sb₂ by 1.3 Å, and another search could end elsewhere.", "The crystals have begun to react or mix, and the values include that. These atoms have lost at least half of their shortest bonds to their own crystal, and are bonded to the other: 1 Sb of SrMg₂Sb₂ (from Mg to Co)."]}, "run_times": ["structure search with the learned potential PET-MAD and D3 (109 atoms): 128 s on 16 vCPUs (Intel Xeon).", "r²SCAN+rVV10 potentials and edges of a bulk crystal in our DFT code (5 atoms): 6 s on 16 vCPUs (AMD EPYC).", "HSE06 band edges of a bulk crystal in our DFT code (5 atoms): 12 s on 16 vCPUs (AMD EPYC).", "r²SCAN+rVV10 relaxation of a slab in our DFT code, 3 runs (45 to 109 atoms): 35 to 1,019 s each on 16 vCPUs (Intel Xeon).", "r²SCAN+rVV10 single point of a slab in our DFT code (109 atoms): 330 s on 60 vCPUs (AMD EPYC).", "r²SCAN+rVV10 single point of a slab in our DFT code, 2 runs (45 to 64 atoms): 57 to 138 s each on 16 vCPUs (Intel Xeon)."]}